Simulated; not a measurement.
{"series": "Pairs of an interstitial O with a defect on a site of La in hexagonal La2O3, at the charge -1", "what_changes": "the partner", "about": "These values are gathered from the members' own records, and the series may have further members that aren't given here. A pair of members is compared in the methods that have both. The methods disagree on it if two put it in opposite orders, each by more than any stated margin, and it's otherwise too close to tell if one is within that margin. Signs are counted likewise. A percentage is null where the mean size is within the margin. Agreement between methods doesn't show that they're right.", "quantities": [{"quantity": "the relaxation volume with the Fermi level tied to the valence band's edge, in Å³", "methods_and_checks": ["Plane-wave PAW DFT, from supercells' stresses, with each method on its own lattice. Against measurements, and as a share of their mean size, HSE06 missed the volumes of 12 dopants in Si, Ge, GaAs and diamond by 20% on average, the pressure shifts of 16 levels in Si, Ge, GaAs and InP by 19%, and the traceless dipoles of 6 defects in Si and diamond by 26%, with every clear sign right. Most of those levels' shifts are largely the band's own. No other host was checked, and so no oxide or nitride."], "members": [{"member": "Ge on a site of La", "HSE06": 8.7, "DD-r²SCAN": 7.0, "r²SCAN": 7.3}, {"member": "Hf on a site of La", "HSE06": 7.6, "DD-r²SCAN": 6.9, "r²SCAN": 6.8, "HSEsol": 7.1}, {"member": "Si on a site of La", "HSE06": 9.4, "DD-r²SCAN": 7.5, "r²SCAN": 7.8}, {"member": "Zr on a site of La", "HSE06": 7.9, "DD-r²SCAN": 7.4, "r²SCAN": 7.5}], "agreement": {"margin": 0.7, "all methods": {"on_each_member's_sign": {"agree": 4, "disagree": 0}, "on_each_pair's_order": {"agree": 0, "disagree": 0, "too_close_to_tell": 6}}, "DD-r²SCAN against HSE06": {"on_each_member's_sign": {"agree": 4, "disagree": 0}, "on_each_pair's_order": {"agree": 0, "disagree": 0, "too_close_to_tell": 6}, "mean_difference": -1.2, "mean_absolute_difference_as_percent_of_the_mean_size": 14.3, "mean_absolute_difference_in_changes_between_members_as_percent_of_their_mean_size": 83.9}, "r²SCAN against HSE06": {"on_each_member's_sign": {"agree": 4, "disagree": 0}, "on_each_pair's_order": {"agree": 1, "disagree": 0, "too_close_to_tell": 5}, "mean_difference": -1.05, "mean_absolute_difference_as_percent_of_the_mean_size": 12.5, "mean_absolute_difference_in_changes_between_members_as_percent_of_their_mean_size": 67.7}}}]}